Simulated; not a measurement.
{"formula": "W2AlGe3", "space_group": "P4mm", "property": "plasma frequency and Fermi velocity", "method": {"name": "r²SCAN", "program": "The DFT code and BoltzTraP2 26.3.1", "known_error": "In our tests on 28 metals, its plasma frequencies missed the measured ones by 13% in the median and were mostly too high, most of all in the magnets Fe and FeSn, at 1.7 and 2.6 times the measured."}, "notes": ["BoltzTraP2 interpolated the bands from 216 irreducible k-points. The sums over the Fermi surface are at 300 K, without spin–orbit coupling. The plasma frequency is Drude's, unscreened. All electrons are taken to have one mean free path λ, which isn't calculated. Correlations that make electrons heavier are left out."], "structure": {"cell": {"a": 3.299, "c": 8.268}, "sites": [["W", "1a", 0, 0, 0], ["W", "1b", 0.5, 0.5, 0.4931], ["Al", "1a", 0, 0, 0.6663], ["Ge", "1a", 0, 0, 0.3431], ["Ge", "1b", 0.5, 0.5, 0.1614], ["Ge", "1b", 0.5, 0.5, 0.8295]], "relaxed_in": "r²SCAN", "starting_structure": "a guess, made by putting other elements into another crystal's structure, and relaxing or resizing it with learned potentials"}, "values": {"plasma_frequency_eV": 3.61, "rms_fermi_velocity_1e5_m_per_s": 4.73, "resistivity_times_mean_free_path_1e-16_ohm_m2": 18.5, "lowest_plasma_frequency_eV": 2.42, "highest_plasma_frequency_eV": 4.07, "resistivity_times_mean_free_path_along_best_axis_1e-16_ohm_m2": 14.6, "resistivity_times_mean_free_path_along_worst_axis_1e-16_ohm_m2": 39.3}, "ground_state": {"method": "r²SCAN", "program": "dft", "energy_above_hull_meV_per_atom": 77, "magnetic_order": "none"}, "notes_on_the_results": {"notes": ["The plasma frequency is 4.07 eV in the ab plane and 2.42 along c, with a root mean square of 3.61. On their own k-mesh, these sums have 0.33 states per eV and atom at the Fermi level.", "The resistivity times λ is 14.6 × 10⁻¹⁶ Ω m² in the ab plane and 39.3 along c, with a harmonic mean of 18.5."]}, "run_times": {"this_property": ["r²SCAN single point with band energies, 3 runs (6 atoms, 486 k-points): from 14 s (bands at 92 k-points) to 31 s (bands at 320 k-points) on 4 vCPUs (AMD EPYC), summing to 76 s.", "BoltzTraP2, band interpolation and Boltzmann transport, 2 runs (6 atoms, 5 bands): 7 s (92 irreducible k-points) and 7 s (216 irreducible k-points) on 4 vCPUs (AMD EPYC).", "Together these used 6.0 vCPU-minutes."]}}